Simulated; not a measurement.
{"property": "segregation of a dopant, solute or vacancy to a planar fault", "host": "TiSi2", "host_structure": "C54", "fault": "stacking fault on (0 0 1), with a shift of 1/4[1 1 0]", "guest": "Mn on a site of Ti", "series": ["Guests on sites of Ti at the stacking fault on (0 0 1), with a shift of 1/4[1 1 0] in C54 TiSi2"], "definition": "A segregation energy is that of the cell with the guest at a site, less that with it at the reference, 11.8 Å from the fault's middle. A negative one means that the fault binds the guest.", "method": "r²SCAN, with plane waves and PAW, in a fixed periodic cell of 108 sites, in which the faults lie 26 Å apart and the guest 8.2 Å from its images. The learned potential PET-MAD, which knows no charge, relaxed 15 starts, with the guest or its neighbours pushed off each site. r²SCAN relaxed every atom, from each ideal site, keeping each start's symmetry. The plane waves faded out smoothly about a cutoff of 480 eV, with Gaussian smearing of 0.2 eV, and energies are taken to zero width. It was relaxed on 3×3×1 k-points, and its energy is on 9×9×2. The DFT code's search for lower electronic states ran on each final structure, on the coarser mesh, and included magnetic ones. PBEsol and RPBE repeated the main sites as single points on r²SCAN's structures, at 360 and 360 eV. The structures were scaled by 0.996 for PBEsol and 1.011 for RPBE, which brings the pure host to that functional's own volume. There is no spin–orbit coupling, and no vibration or temperature. Neighbours are listed out to 3.07 Å, or to 1.22 times the nearest one's distance if that is more.", "known_errors": "These segregation energies haven't been checked against measurements. Wider or longer cells, or denser k-meshes, moved the energies of ten substitutional solutes in nonmagnetic elemental metals by 0.005 eV (5%) on average, and at most by 0.02. Larger cells weren't tried in compounds. A search with three times the starts and no symmetry changed one of 13 cases drawn at random, none of them an interstitial, by over 0.01 eV. That was Ni in TiN, by 0.06, which can leave its site in several directions. A metal's expansion is an estimate, corrected by the finer mesh's stress and a guessed stiffness, and can differ by 0.05 Å from its relaxed structure's.", "doubts": ["Some of these results are doubtful; see the notes after them."], "segregation_energy_on_the_site_nearest_the_fault's_middle_eV": {"r2SCAN": -0.065, "PBEsol": -0.051, "RPBE": -0.052}, "agreement": "The methods agree on the sign. They span 0.014, or 25% of their mean size.", "lowest_site_near_the_fault": {"height_ang": 5.37, "segregation_energy_eV": {"r2SCAN": -0.084, "PBEsol": -0.085, "RPBE": -0.081}}, "sites": [{"height_ang": 1.09, "segregation_energy_eV": {"r2SCAN": -0.065, "PBEsol": -0.051, "RPBE": -0.052}, "r2SCAN": {"without_the_guest": {"neighbours_ang": "2 Si at 2.551, 2 Si at 2.574, 2 Si at 2.710, 2 Si at 2.740, 2 Si at 2.804", "bader_charge_e": 1.25}, "neighbours_ang": "2 Si at 2.506, 2 Si at 2.526, 1 Si at 2.715, 1 Si at 2.721, 2 Si at 2.751, 1 Si at 2.827, 1 Si at 2.836", "move_off_the_site_ang": 0.01, "bader_charge_e": 0.38, "moment_muB": 2.42, "segregation_on_the_coarser_mesh_eV": -0.098}}, {"height_ang": 3.2, "segregation_energy_eV": {"r2SCAN": -0.02, "PBEsol": 0.005, "RPBE": -0.001}, "r2SCAN": {"without_the_guest": {"neighbours_ang": "2 Si at 2.562, 2 Si at 2.569, 2 Si at 2.720, 2 Si at 2.759, 2 Si at 2.775", "bader_charge_e": 1.25}, "neighbours_ang": "2 Si at 2.510, 2 Si at 2.527, 2 Si at 2.728, 1 Si at 2.772, 1 Si at 2.779, 1 Si at 2.786, 1 Si at 2.792", "move_off_the_site_ang": 0.01, "bader_charge_e": 0.38, "moment_muB": 2.45, "segregation_on_the_coarser_mesh_eV": -0.042}}, {"height_ang": 5.37, "segregation_energy_eV": {"r2SCAN": -0.084, "PBEsol": -0.085, "RPBE": -0.081}, "r2SCAN": {"without_the_guest": {"neighbours_ang": "2 Si at 2.537, 2 Si at 2.558, 2 Si at 2.727, 2 Si at 2.740, 2 Si at 2.786", "bader_charge_e": 1.25}, "neighbours_ang": "2 Si at 2.490, 2 Si at 2.513, 2 Si at 2.736, 2 Si at 2.748, 1 Si at 2.797, 1 Si at 2.803", "move_off_the_site_ang": 0.01, "bader_charge_e": 0.37, "moment_muB": 2.39, "segregation_on_the_coarser_mesh_eV": -0.104}}, {"height_ang": 9.62, "segregation_energy_eV": {"r2SCAN": -0.004}, "r2SCAN": {"without_the_guest": {"neighbours_ang": "4 Si at 2.545, 4 Si at 2.739, 2 Si at 2.775", "bader_charge_e": 1.25}, "neighbours_ang": "4 Si at 2.499, 4 Si at 2.749, 1 Si at 2.781, 1 Si at 2.787", "move_off_the_site_ang": 0.01, "bader_charge_e": 0.38, "moment_muB": 2.4, "segregation_on_the_coarser_mesh_eV": -0.001}}, {"height_ang": 11.75, "role": "the reference", "stands_at_eV": 0.0, "r2SCAN": {"without_the_guest": {"neighbours_ang": "4 Si at 2.546, 4 Si at 2.738, 2 Si at 2.777", "bader_charge_e": 1.25}, "neighbours_ang": "4 Si at 2.500, 3 Si at 2.747, 1 Si at 2.751, 1 Si at 2.783, 1 Si at 2.789", "move_off_the_site_ang": 0.0, "bader_charge_e": 0.38, "moment_muB": 2.4}}], "relaxation_volume_at_the_reference_from_the_cell's_pressure_r2SCAN_ang3": -5.4, "clean_fault_r2SCAN": {"energy_mJ_per_m2": 186, "expansion_along_the_normal_ang": 0.08, "volume_for_each_site_ang3": 14.01}, "perfect_crystal_r2SCAN": {"space_group": "Fddd (70)", "unstrained_cell_to_which_the_indices_refer": {"a_ang": 8.228, "b_ang": 4.778, "c_ang": 8.523, "alpha": 90.0, "beta": 90.0, "gamma": 90.0}, "bulk_modulus_at_fixed_shape_and_sites_GPa": 151}, "structures_r2SCAN": {"about": "The atoms are those nearest the guest, in Å from it, with z along the fault's normal.", "cell_ang": [[7.115, 4.132, 0.0], [-7.157, 4.132, 0.0], [-1.179, -2.066, 25.653]], "at_a_height_of_1.09_ang": ["Mn 0.000 0.000 0.000", "Si 1.222 -0.670 2.082", "Si -1.223 0.666 2.084", "Si -1.139 -0.744 -2.129", "Si 1.148 0.727 -2.131", "Si -2.359 1.343 -0.035", "Si 2.361 -1.352 -0.037", "Si 2.398 1.345 -0.013", "Si -2.398 -1.353 -0.015", "Si -0.035 2.827 -0.022", "Si 0.036 -2.836 -0.019", "Ti 1.185 2.065 2.115", "Ti -1.186 -2.074 2.115", "Ti -1.193 2.066 -2.194", "Ti 1.204 -2.088 -2.194", "Si 3.513 0.678 2.126", "Si -3.513 -0.681 2.126", "Si 1.196 3.366 -2.170", "Si 1.173 -3.437 2.124", "Si -3.587 0.712 -2.175", "Si 3.597 -0.729 -2.174", "Si 1.144 0.668 4.257", "Si -1.141 -0.676 4.257", "Si 0.042 1.372 -4.314", "Si -0.030 -1.392 -4.313", "Ti 3.578 -2.071 2.088", "Ti 3.563 2.055 -2.176"], "at_the_reference": ["Mn 0.000 0.000 0.000", "Si -0.030 -1.377 2.085", "Si 1.215 -0.654 -2.085", "Si 0.032 1.379 2.085", "Si -1.212 0.660 -2.085", "Si 0.038 -2.746 -0.013", "Si 2.370 -1.391 0.017", "Si -2.368 1.394 0.017", "Si -0.035 2.751 -0.014", "Si -2.408 -1.396 0.002", "Si 2.412 1.401 0.002", "Ti -1.186 -2.064 -2.128", "Ti -2.384 -0.006 2.133", "Ti 1.192 2.073 -2.127", "Ti 2.389 0.010 2.133", "Si -2.319 -2.727 2.129", "Si -3.517 -0.662 -2.130", "Si 3.520 0.668 -2.130", "Si 2.412 -2.742 2.132", "Si -1.188 3.455 -2.133", "Si -1.151 -0.667 -4.250", "Si 1.153 0.677 -4.250", "Si -1.154 -0.671 4.255", "Si 1.157 0.671 4.254", "Ti -3.575 2.071 -2.100", "Ti 0.024 -4.130 2.107"]}, "notes_on_the_results": {"doubts": ["In PBEsol the largest moments at the main sites are 0, 0, 0 and 0 μB, unlike r²SCAN's, so its energies are of another magnetic state.", "In RPBE the largest moments at the main sites are 1.28, 1.31, 1.38 and 1.21 μB, unlike r²SCAN's, so its energies are of another magnetic state."]}, "run_times": ["r²SCAN relaxation of the perfect crystal, in the DFT code (6 atoms): 77 s on 8 vCPUs (AMD EPYC).", "a search of a boundary's structures on the learned potential PET-MAD (36 atoms): 45 s on 16 vCPUs (AMD EPYC).", "r²SCAN relaxation of a fault, with single points of it and of the perfect crystal, in the DFT code (36 atoms): 435 s on 16 vCPUs (AMD EPYC).", "a search of a guest's sites and forms on the learned potential PET-MAD (108 atoms): 47 s on 16 vCPUs (AMD EPYC).", "r²SCAN runs of the wide cell without a guest, in the DFT code, 2 runs (108 atoms): 221 to 273 s each on 16 vCPUs (AMD EPYC).", "r²SCAN relaxation and single point of a guest at one site, in the DFT code, 5 runs (108 atoms): 516 to 627 s each on 32 vCPUs (AMD EPYC).", "PBEsol search for the perfect crystal's volume, in the DFT code (6 atoms): 32 s on 8 vCPUs (AMD EPYC).", "PBEsol single points on r²SCAN's structures, in the DFT code, 3 runs (108 atoms): 626 to 827 s each on 16 vCPUs (AMD EPYC, Intel Xeon).", "PBEsol single points on r²SCAN's structures, in the DFT code (108 atoms): 406 s on 32 vCPUs (AMD EPYC).", "RPBE search for the perfect crystal's volume, in the DFT code (6 atoms): 28 s on 8 vCPUs (AMD EPYC).", "RPBE single points on r²SCAN's structures, in the DFT code, 4 runs (108 atoms): 597 to 709 s each on 16 vCPUs (AMD EPYC, Intel Xeon)."]}